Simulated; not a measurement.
{"title": "Diffusion of Mo through TiSi, as an interstitial", "series": ["Guests in TiSi, between the sites", "Mo in silicides, between the sites"], "method": "Plane-wave PAW DFT in our DFT code, in a neutral periodic cell of the ideal crystal, of fixed size, at 0 K, with no zero-point energy or spin–orbit coupling. The learned potential PET-MAD-S 1.6 proposed starting structures, and gives none of the values. r²SCAN relaxed them with quicker settings: a 2×2×2 k-mesh, a smearing of 0.2 eV, coarser grids, larger cores for a host's late metals, and plane waves that fade out around 390 eV. r²SCAN's energies are single points at those structures, on a 6×6×5 mesh (interpolated from a coarser one) with that cutoff at 450 eV and a search for lower electronic and magnetic states, and are extrapolated from a smearing of 0.1 eV to none. PBEsol, RPBE and optB86b-vdW gave single points on the coarse mesh, with spin only where r²SCAN has moments and with those structures stretched to each one's own lattice, and take r²SCAN's correction for the mesh.", "search": "The potential found 24 forms and tried 77 paths between them. r²SCAN then made 27 relaxations, screened the saddles that could matter by single points, and made 26 climbing-image elastic bands, from bent starts. No saddle's vibrations were calculated. The search lets the guest push out a host atom that stays near, but adds no other defect to the ideal crystal. This is diffusion through the perfect lattice, while in a real film grain boundaries are often much faster.", "definitions": "The migration barrier is the highest saddle of the lowest path found on which the guest can travel without end, over the defect's lowest form. The highest saddle over the guest's own element is the solution energy plus the barrier. The guest comes from body-centred cubic Mo. A relaxation volume is by how much the defect would swell the crystal at a fixed shape (which the bulk modulus also assumes), and directions are on the conventional cell's three axes.", "known_errors": "Interstitials' barriers in compounds haven't been checked against measurements. In tests, a final mesh 1.6 times as dense moved 9 barriers by 0.01 eV on average (0.4% of their size, and 0.03 eV at most), and 21 vacancies' formation energies by 0.03 eV on average (1.4% of their size, and 0.13 eV at most). Cells of twice the size moved 14 barriers by 0.09 eV on average (3.0% of their size, and 0.39 eV at most), and 12 vacancies' formation energies by 0.07 eV on average (2.3% of their size, and 0.29 eV at most). VASP in our DFT code's place moved 7 barriers by 0.01 eV on average (0.3% of their size, and 0.02 eV at most), and 4 vacancies' formation energies by 0.01 eV on average (0.3% of their size, and 0.02 eV at most). The search can miss a lower path or form. Of 53 routes that a test searched again, twice as hard and with other potentials, 4 ended with a saddle or a resting form over 0.1 eV lower, and 2 with one that much higher, by up to 23% of the barrier. ", "host": {"name": "TiSi", "structure": "FeB type", "space_group": "Pnma (62)", "r²SCAN lattice constants, Å": [6.507, 3.631, 4.99], "r²SCAN bulk modulus, GPa": 155, "supercell": "96 sites, at least 11.91 Å from their images", "formation energy, eV per atom": {"r²SCAN": -0.81, "PBEsol": -0.85, "RPBE": -0.74, "optB86b-vdW": -0.77}, "r²SCAN mean Bader charges, e": {"Ti": 1.26, "Si": -1.26}, "r²SCAN chemical potentials, in eV from the pure elements'": {"Ti-rich": {"Ti": 0.0, "Si": -1.61}, "Si-rich": {"Ti": -1.61, "Si": 0.0}}}, "values": {"migration barrier, eV": {"r²SCAN": 0.78, "PBEsol": 0.76, "RPBE": 0.8, "optB86b-vdW": 0.73}, "solution energy, eV": {"r²SCAN": 5.47, "PBEsol": 5.3, "RPBE": 5.03, "optB86b-vdW": 5.22}, "highest saddle over the guest's own element, eV": {"r²SCAN": 6.25, "PBEsol": 6.06, "RPBE": 5.82, "optB86b-vdW": 5.95}, "directions": "That barrier is for travel along [0 1 0] or any equivalent.", "migration barrier in all three dimensions, eV": {"r²SCAN": 1.14, "PBEsol": 1.09, "RPBE": 1.15, "optB86b-vdW": 1.05}, "with the guest never resting on a host atom's site": {"lowest such form over the lowest of all, eV": {"r²SCAN": 0.15, "PBEsol": 0.16, "RPBE": 0.14, "optB86b-vdW": 0.12}, "migration barrier from that form, eV": {"r²SCAN": 0.62, "PBEsol": 0.61, "RPBE": 0.66, "optB86b-vdW": 0.6}}, "agreement": "r²SCAN, PBEsol, RPBE and optB86b-vdW put the migration barrier from 0.73 to 0.80 eV, a spread of 9% of r²SCAN's value."}, "rates": {"about": "Each is log₁₀ of a rate in s⁻¹, as ν exp(−E/kT) with that functional's energy. ν is 2 THz, the frequency in a sine-shaped well of the limiting hop's r²SCAN height, length and mass. That leaves out the entropy and the number of equivalent hops, which can add two or more decades, and an error of 0.1 eV is 0.75 decades at 400 °C.", "one interstitial's passages over the highest saddle": {"100 °C": {"r²SCAN": 1.8, "PBEsol": 2.0, "RPBE": 1.5, "optB86b-vdW": 2.5}, "400 °C": {"r²SCAN": 6.5, "PBEsol": 6.6, "RPBE": 6.3, "optB86b-vdW": 6.9}, "800 °C": {"r²SCAN": 8.7, "PBEsol": 8.7, "RPBE": 8.6, "optB86b-vdW": 8.9}}}, "the lowest form, in r²SCAN": {"form": "The guest is on a site of Si, 0.6 Å from its centre. An atom of Si (2.3 Å from the guest) lies off the sites, 2.27 Å from an atom of Ti.", "guest's nearest atoms' distances, Å": {"Si": [2.35, 2.53, 2.53, 2.7], "Ti": [2.49, 2.49, 2.62, 2.69]}, "guest's Bader charge, e": -0.39, "guest's Bader volume, Å³": 17.7, "guest's moment, μB": 0.0, "relaxation volume, Å³": 25.5, "atoms around the guest (x y z from it, Å)": "Si 1.73 0.00 1.58; Ti -1.33 2.10 -0.11; Ti -1.33 -2.10 -0.11; Si 1.09 -1.83 -1.36; Si 1.09 1.83 -1.36; Ti -0.23 0.00 -2.61; Ti -0.44 0.00 2.66; Si -2.51 0.00 1.01; Ti 2.90 0.00 -1.27; Ti 2.07 -2.21 1.16; Ti 2.07 2.21 1.16"}, "the highest saddle, in r²SCAN": {"on a hop in which": "the guest moves 1.56 Å, an atom of Ti moves 1.16 Å and an atom of Ti moves 1.16 Å", "guest's nearest atoms' distances, Å": {"Ti": [2.05, 2.4], "Si": [2.33, 2.39, 2.6]}, "guest's Bader charge, e": -0.5, "guest's Bader volume, Å³": 17.2, "guest's moment, μB": 0.0, "relaxation volume, Å³": 25.2, "atoms around the guest (x y z from it, Å)": "Ti 1.70 -0.60 0.97; Si 0.12 -0.32 -2.30; Si -0.50 1.61 1.69; Ti -1.41 1.66 -1.01; Si -0.39 -2.09 1.51; Ti -1.31 -2.18 -0.96; Ti -2.29 -0.27 1.65; Si 0.16 -0.31 3.06; Ti 2.01 1.45 -2.06; Si -3.08 -0.30 -0.97; Si 2.96 1.53 0.51; Ti 1.04 3.25 0.39"}, "path": {"about": "Energies here are r²SCAN's with the quicker settings, over form A, which is the lowest with the final ones. These hops can be repeated without end, and each round advances the guest by 1.82 Å along [0 1 0] on average.", "forms": {"A": {"energy, eV": 0.0, "form": "The guest is on a site of Si, 0.6 Å from its centre. An atom of Si (2.3 Å from the guest) lies off the sites, 2.27 Å from an atom of Ti."}, "B": {"energy, eV": 0.45, "form": "The guest lies off the sites, 1.95 Å from the nearest."}, "C": {"energy, eV": 0.61, "form": "The guest lies off the sites, 1.16 Å from the nearest. Empty or shared site: Ti (1.2 Å from the guest). An atom of Ti lies off the sites, 2.05 Å from the guest."}, "D": {"energy, eV": 0.53, "form": "The guest lies off the sites, 0.83 Å from the nearest. Empty or shared site: Ti (0.8 Å from the guest). An atom of Ti lies off the sites, 2.08 Å from the guest."}}, "hops": [{"from": "B", "to": "C", "in which": "the guest moves 0.9 Å and an atom of Ti moves 0.77 Å", "top, eV": 0.73}, {"from": "C", "to": "D", "in which": "the guest moves 0.6 Å and an atom of Ti moves 0.48 Å", "top, eV": 0.67}, {"from": "D", "to": "D", "in which": "the guest moves 1.56 Å, an atom of Ti moves 1.16 Å and an atom of Ti moves 1.16 Å", "top, eV": 0.82}, {"from": "D", "to": "C", "in which": "the guest moves 0.6 Å and an atom of Ti moves 0.48 Å", "top, eV": 0.67}, {"from": "C", "to": "B", "in which": "the guest moves 0.9 Å and an atom of Ti moves 0.77 Å", "top, eV": 0.73}]}, "run_times": ["r²SCAN relaxation of the perfect supercell, in our DFT code (96 atoms): 67 s on 16 vCPUs (AMD EPYC).", "r²SCAN single points at the full cutoff, on the fine mesh with a search for lower electronic states, and on the coarse mesh, in our DFT code, 9 runs (96 to 97 atoms): 24 to 49 s each on one H100.", "single points in PBEsol, RPBE, optB86b-vdW, in our DFT code, 2 runs (96 to 97 atoms): 12 to 55 s each on one H100.", "relaxations of a reference crystal or molecule in each functional, in our DFT code, 8 runs (1 to 8 atoms): 5 to 63 s each on 8 vCPUs (AMD EPYC).", "a search for forms and paths with the learned potential PET-MAD-S 1.6, which only proposes structures (97 atoms): 1,064 s on 8 vCPUs (AMD EPYC).", "a stretch of the search for the lowest path, which is many r²SCAN relaxations and elastic bands, in our DFT code (97 atoms): 523 s on one H100."]}